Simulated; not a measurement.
{"property": "segregation of a dopant, solute or vacancy to a planar fault", "host": "ZnO", "host_structure": "wurtzite", "fault": "prismatic stacking fault on (1 1 -2 0), with a shift of 1/2[1 -1 0 1]", "guest": "interstitial He, neutral", "series": ["Interstitials at the prismatic stacking fault on (1 1 -2 0), with a shift of 1/2[1 -1 0 1] in wurtzite ZnO"], "definition": "A segregation energy is that of the cell with the guest at a site, less that with it at the reference, 10.6 Å from the fault's middle. A negative one means that the fault binds the guest. The record is for this charge alone, which needn't be the stable one.", "method": "r²SCAN, with plane waves and PAW, in a fixed periodic cell of 240 sites, in which the faults lie 24 Å apart and the guest 10.4 Å from its images. The learned potential PET-MAD, which knows no charge, relaxed 47 starts, in the empty spheres and bonds near the fault and far from it. r²SCAN relaxed every atom from 10 starts, among them the potential's lowest forms, shaken and without symmetry. The plane waves faded out smoothly about a cutoff of 540 eV, with Gaussian smearing of 0.01 eV, and energies are taken to zero width. The k-mesh was 2×2×1, shifted off Γ. The DFT code's search for lower electronic states ran on each final structure, and included magnetic ones. HSE06 and PBEsol repeated the main sites as single points on r²SCAN's structures, at 510 and 510 eV. The structures were scaled by 0.999 for PBEsol, which brings the pure host to that functional's own volume. There is no spin–orbit coupling, and no vibration or temperature. Neighbours are listed out to 2.40 Å, or to 1.22 times the nearest one's distance if that is more.", "known_errors": "No segregation energy has been checked against a measurement. Wider or longer cells moved ten guests' energies by 0.003 eV (3%) on average, and at most by 0.019. A search with about three times the starts, and harder shakes, changed one of 32 cases drawn at random by over 0.01 eV: an interstitial H, by 0.08. None of those guests had a lone pair.", "segregation_energy_on_the_lowest_site_found_in_the_fault's_own_layers_eV": {"r2SCAN": -0.715, "HSE06": -0.727, "PBEsol": -0.688}, "agreement": "The methods agree on the sign. They span 0.039, or 5% of their mean size.", "sites": [{"height_ang": 0.0, "segregation_energy_eV": {"r2SCAN": -0.715, "HSE06": -0.727, "PBEsol": -0.688}, "r2SCAN": {"neighbours_ang": "2 Zn at 2.345, 2 O at 2.396, 2 O at 2.563, 2 Zn at 2.729, 2 Zn at 2.804", "bader_charge_e": -0.04, "gap_on_a_mesh_that_misses_the_band_edges_eV": 2.08}}, {"height_ang": 2.51, "segregation_energy_eV": {"r2SCAN": -0.011}, "r2SCAN": {"neighbours_ang": "1 Zn at 2.143, 1 Zn at 2.152, 1 Zn at 2.160, 1 O at 2.204, 2 O at 2.219, 1 O at 2.387, 1 O at 2.403, 1 O at 2.409, 1 Zn at 2.528, 1 Zn at 2.549, 1 Zn at 2.562", "bader_charge_e": -0.05, "gap_on_a_mesh_that_misses_the_band_edges_eV": 2.08}}, {"height_ang": -10.63, "role": "the reference", "stands_at_eV": 0.0, "r2SCAN": {"neighbours_ang": "3 Zn at 2.145, 3 O at 2.205, 3 O at 2.397, 3 Zn at 2.540", "bader_charge_e": -0.05, "gap_on_a_mesh_that_misses_the_band_edges_eV": 2.09}}, {"height_ang": 12.24, "segregation_energy_eV": {"r2SCAN": 0.0}, "r2SCAN": {"neighbours_ang": "3 Zn at 2.145, 3 O at 2.205, 3 O at 2.397, 3 Zn at 2.540", "bader_charge_e": -0.05, "gap_on_a_mesh_that_misses_the_band_edges_eV": 2.09}}], "relaxation_volume_at_the_reference_from_the_cell's_pressure_r2SCAN_ang3": 3.2, "clean_fault_r2SCAN": {"energy_mJ_per_m2": 522, "expansion_along_the_normal_ang": 0.215, "volume_for_each_site_ang3": 11.92}, "perfect_crystal_r2SCAN": {"space_group": "P6_3mc (186)", "unstrained_cell_to_which_the_indices_refer": {"a_ang": 3.236, "b_ang": 3.236, "c_ang": 5.212, "alpha": 90.0, "beta": 90.0, "gamma": 120.0}, "bulk_modulus_at_fixed_shape_and_sites_GPa": 150, "unstrained_gap_eV": 1.26}, "structures_r2SCAN": {"about": "The atoms are those nearest the guest, in Å from it, with z along the fault's normal.", "cell_ang": [[10.423, 0.0, 0.0], [0.0, 11.208, 0.0], [-2.606, 0.0, 24.482]], "at_a_height_of_0.0_ang": ["He 0.000 0.000 0.000", "Zn 0.875 -1.944 -0.977", "Zn 0.875 1.945 0.975", "O -1.107 1.898 0.957", "O -1.107 -1.897 -0.959", "O 1.504 -1.859 0.920", "O 1.504 1.860 -0.922", "Zn -1.738 -1.890 0.926", "Zn -1.737 1.890 -0.928", "Zn 0.862 -0.934 2.498", "Zn 0.862 0.934 -2.500", "O -1.121 -0.943 2.501", "O -1.121 0.943 -2.504", "O 1.475 0.946 2.521", "O 1.475 -0.946 -2.523", "Zn -1.747 0.933 2.507", "Zn -1.747 -0.932 -2.509"], "at_the_reference": ["He 0.000 0.000 0.000", "Zn 0.912 1.941 0.000", "Zn 0.912 -0.969 1.682", "Zn 0.912 -0.970 -1.682", "O -1.102 1.909 0.000", "O -1.102 -0.955 1.654", "O -1.102 -0.954 -1.654", "O 1.509 -1.861 0.000", "O 1.508 0.933 -1.615", "O 1.508 0.933 1.615", "Zn -1.720 -1.867 0.000", "Zn -1.720 0.935 1.619", "Zn -1.720 0.935 -1.619"]}, "run_times": ["r²SCAN relaxation of the perfect crystal, in the DFT code (4 atoms): 13 s on 8 vCPUs (AMD EPYC).", "a search of a boundary's structures on the learned potential PET-MAD (60 atoms): 88 s on 16 vCPUs (AMD EPYC).", "r²SCAN relaxation of a fault, with single points of it and of the perfect crystal, in the DFT code (60 atoms): 965 s on 16 vCPUs (Intel Xeon).", "a search of a guest's sites and forms on the learned potential PET-MAD (240 atoms): 323 s on 16 vCPUs (AMD EPYC).", "r²SCAN runs of the wide cell without a guest, in the DFT code, 2 runs (240 atoms): 22 to 194 s each on 16 vCPUs (AMD EPYC).", "r²SCAN relaxation and single point of a guest at one site, in the DFT code, 10 runs (241 atoms): 397 to 2,479 s each on 16 vCPUs (AMD EPYC, Intel Xeon).", "HSE06 single points on r²SCAN's structures, in the DFT code (241 atoms): 61 s on one H100.", "PBEsol search for the perfect crystal's volume, in the DFT code (4 atoms): 4 s on 8 vCPUs (AMD EPYC).", "PBEsol single points on r²SCAN's structures, in the DFT code, 2 runs (241 atoms): 312 to 350 s each on 16 vCPUs (AMD EPYC 9755)."]}